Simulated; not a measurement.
{"formula": "HfRuC", "space_group": "P-62m", "property": "plasma frequency and Fermi velocity", "method": {"name": "r²SCAN", "program": "The DFT code and BoltzTraP2 26.3.1", "known_error": "In our tests on 28 metals, its plasma frequencies missed the measured ones by 13% in the median and were mostly too high, most of all in the magnets Fe and FeSn, at 1.7 and 2.6 times the measured."}, "notes": ["BoltzTraP2 interpolated the bands from 176 irreducible k-points. The sums over the Fermi surface are at 300 K, without spin–orbit coupling. The plasma frequency is Drude's, unscreened. All electrons are taken to have one mean free path λ, which isn't calculated. Correlations that make electrons heavier are left out."], "caution": "Some of these results are doubtful; see the notes after them.", "structure": {"cell": {"a": 6.274, "c": 3.268}, "sites": [["Hf", "3f", 0.4132, 0, 0], ["Ru", "3g", 0.7603, 0, 0.5], ["C", "1a", 0, 0, 0], ["C", "2d", "1/3", "2/3", 0.5]], "relaxed_in": "r²SCAN", "starting_structure": "a guess, made by putting other elements into a known structure and scaling its cell"}, "values": {"plasma_frequency_eV": 4.14, "rms_fermi_velocity_1e5_m_per_s": 4.34, "resistivity_times_mean_free_path_1e-16_ohm_m2": 12.9, "lowest_plasma_frequency_eV": 1.75, "highest_plasma_frequency_eV": 6.73, "resistivity_times_mean_free_path_along_best_axis_1e-16_ohm_m2": 4.98, "resistivity_times_mean_free_path_along_worst_axis_1e-16_ohm_m2": 62.6}, "ground_state": {"method": "r²SCAN", "program": "dft", "energy_above_hull_meV_per_atom": 385, "magnetic_order": "none"}, "notes_on_the_results": {"notes": ["The plasma frequency is 1.75 eV in the ab plane and 6.73 along c, with a root mean square of 4.14. On their own k-mesh, these sums have 0.43 states per eV and atom at the Fermi level.", "The resistivity times λ is 62.6 × 10⁻¹⁶ Ω m² in the ab plane and 4.98 along c, with a harmonic mean of 12.9.", "Its free electrons move almost only along one direction. Such a metal often opens a gap by a Peierls distortion, which needs a larger cell or less symmetry than the relaxation allows."]}, "run_times": {"this_property": ["r²SCAN single point with band energies, 2 runs (9 atoms, 588 k-points): 25 s (bands at 80 k-points) and 39 s (bands at 176 k-points) on 4 vCPUs (AMD EPYC).", "r²SCAN single point with band energies (9 atoms, 588 k-points, bands at 320 k-points): 21 s on 16 vCPUs (AMD EPYC).", "BoltzTraP2, band interpolation and Boltzmann transport, 2 runs (9 atoms, 4 bands): 3 s (80 irreducible k-points) and 4 s (176 irreducible k-points) on 4 vCPUs (AMD EPYC).", "Together these used 10 vCPU-minutes."]}}